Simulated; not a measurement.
{"formula": "Sr(AsF3)(AsF6)2", "space_group": "P2_12_12_1", "property": "orbital make-up of the electronic states", "method": {"name": "r²SCAN, with Löwdin's projections of the states", "program": "our DFT code", "known_error": "In our tests on 61 crystals, our DFT code and VASP agreed within 0.05 eV on a centre and 1 point on a share nine times in ten, but another choice of orbitals often changes a share by 10 to 60% of itself, and typically moves a centre by 0.1 eV, or by 0.3 for an early metal's d and 0.7 for a metal's p."}, "notes": ["Our DFT code projects the states on free atoms' orbitals, made orthogonal by Löwdin's method, and our own script averages over energy, so counts and shares are approximate.", "A shell's centre is the mean energy of the middle 80% of its filled states, over all its element's atoms, and its marks are the means around their 10% and 90% points. Its count includes its share of the bonds, so a formally empty shell has one too.", "What a shell has below the lowest energy that is counted, as in the 2s bands of N, O and F, is left out, so its count can be short.", "Energies are from the valence-band top, and states are counted down to −12 eV, or −17 for As 4s. A shell may have gaps between its marks, so its centre is a mean and needn't be a level. Weight in a distant band can pull a mark far out, and the centre too.", "The shares of the highest filled and the lowest empty state are means over any states that are degenerate with them. Those within 0.3 eV can differ, since a flatter band nearby can outweigh that state.", "The rest of the states lies in shells that aren't named, such as most elements' outer s, or in no orbital, as between the atoms. Most metals' empty p shells aren't projected on, so their neighbours' counts and shares take in part of that weight.", "The empty d shell of Sr is projected on for the shares, and not for the counts.", "The d shell of Sr is wide enough to take in part of the neighbours' states, so its weight in the filled states can be too high.", "The remaining notes are on the crystal's structure and ground state.", "The gap of a halide in r²SCAN is typically 25 to 35% too narrow, by our tests."], "caution": "The crystal's structure or ground state is in some doubt; see the notes after the results.", "structure": {"cell": {"a": 10.161, "b": 10.685, "c": 11.488}, "sites": [["Sr", "4a", 0.0021, 0.1353, 0.3694], ["As", "4a", 0.0452, 0.2588, 0.0193], ["As", "4a", 0.2389, 0.062, 0.6524], ["As", "4a", 0.2454, 0.5563, 0.849], ["F", "4a", -0.0109, 0.2051, 0.1561], ["F", "4a", 0.0113, 0.9104, 0.4469], ["F", "4a", 0.1441, 0.1411, 0.547], ["F", "4a", 0.128, 0.6093, 0.7556], ["F", "4a", 0.1205, 0.9505, 0.6709], ["F", "4a", 0.1559, 0.6172, 0.9677], ["F", "4a", 0.1676, 0.4132, 0.8611], ["F", "4a", 0.1751, 0.1544, 0.7599], ["F", "4a", 0.1588, 1.0127, 0.255], ["F", "4a", 0.1335, 0.4904, 0.4438], ["F", "4a", 0.1607, 0.5009, 0.2313], ["F", "4a", 0.1355, 0.8251, 0.1324], ["F", "4a", 0.1725, 0.2985, 0.3362], ["F", "4a", 0.1877, 1.0236, 0.0423], ["F", "4a", 0.2014, 0.2858, 0.0694]], "relaxed_in": "r²SCAN", "starting_structure": "a guess, made by putting other elements into another crystal's structure, and relaxing or resizing it with learned potentials"}, "values": {"filled_shells": {"As 4s": {"electrons_per_atom": 0.9, "centre_eV": -7.09, "lower_mark_eV": -8.9, "upper_mark_eV": 0.0}, "As 4p": {"electrons_per_atom": 1.0, "centre_eV": -4.29, "lower_mark_eV": -5.4, "upper_mark_eV": -0.6}, "F 2p": {"electrons_per_atom": 5.6, "centre_eV": -2.26, "lower_mark_eV": -5.2, "upper_mark_eV": -0.8}}, "shares_within_0.3_eV_of_the_valence_band_top_percent": {"F 2p": 51, "As 4s": 27, "As 4p": 19, "Sr 4d": 1, "the rest": 2}, "shares_within_0.3_eV_of_the_conduction_band_bottom_percent": {"As 4s": 38, "F 2p": 34, "As 4p": 11, "Sr 4d": 3, "the rest": 14}, "shares_of_the_highest_filled_state_percent": {"F 2p": 50, "As 4s": 28, "As 4p": 19, "Sr 4d": 1, "the rest": 2}, "shares_of_the_lowest_empty_state_percent": {"As 4s": 38, "F 2p": 33, "As 4p": 6, "Sr 4d": 1, "the rest": 21}}, "ground_state": {"method": "r²SCAN", "program": "our DFT code", "energy_above_hull_meV_per_atom": 0, "magnetic_order": "none"}, "notes_on_the_results": {"notes": ["The remaining notes are on the crystal's structure and ground state.", "The crystal's relaxation moved far from the starting structure."]}, "run_times": {"this_property": ["Our DFT code, r²SCAN single point with density of states, 2 runs (76 atoms, 3×3×3 k-mesh, 180-point k-mesh for the density of states): 19 to 20 min each on 16 vCPUs (Intel Xeon).", "Of these, the runs added for the analysis of the shells (methods run: r²SCAN) used 5.1 vCPU-hours.", "Of these, the runs added for the analysis of the band edges (methods run: r²SCAN) used 5.3 vCPU-hours.", "A calculation may also rest on runs that weren't added for it."]}}